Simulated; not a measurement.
{"formula": "La3CoTe", "space_group": "Pnma", "property": "magnetic ground state among collinear orders", "method": {"name": "r²SCAN+rVV10", "program": "dft", "known_error": "On metals of V to Ni other than oxides and halides in our tests, it told rightly whether a magnet has a net moment or is an antiferromagnet in 82 of 96, made strong magnets' net moments 14% too large on average, and gave moments to 13 of 22 that have no magnetic order. Its competing phases and elements may have used any of our builds. Put on one zero, their energies agreed within 0.13 meV per atom in nine of ten, but about one magnetic run in fifty ended in another state."}, "notes": ["The values leave out spin–orbit coupling."], "structure": {"cell": {"a": 8.187, "b": 4.807, "c": 14.866}, "sites": [["La", "4c", 0.0479, 0.25, 0.0925], ["La", "4c", 0.15, 0.25, 0.5068], ["La", "4c", 0.2887, 0.25, 0.7929], ["Co", "4c", 0.1755, 0.25, 0.9329], ["Te", "4c", 0.4277, 0.25, 0.1824]], "relaxed_in": "r²SCAN+rVV10", "starting_structure": "a guess, made by putting other elements into another crystal's structure, and relaxing or resizing it with learned potentials"}, "values": {"magnetic_order": "none", "kind_of_order_is_decided_in_this_method": true, "net_moment_μB_per_formula_unit": 0.0}, "ground_state": {"method": "r²SCAN+rVV10", "program": "dft", "energy_above_hull_meV_per_atom": 0}, "notes_on_the_results": {"notes": ["No lower state came from starting with parallel or opposed spins."]}}